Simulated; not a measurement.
{"material": "amorphous Si₆₃Y₂₄La₁₃ oxynitride with 38% N", "family": "silicate, aluminate and oxynitride glasses", "design": {"Al": 0, "Mg": 0, "Sr": 0, "La": 13, "Y": 24, "Sc": 0, "Ta": 0, "Ti": 0, "nitrogen": 38}, "nominal_atomic_percent": {"Si": 24.95, "Y": 9.5, "La": 5.15, "O": 37.45, "N": 22.95}, "method": "One small cell of this glass, which a learned potential quenched from the melt. r²SCAN in the DFT code relaxed the atoms without spin, in a cell whose volume the potential had set, and HSE06 was run on the result. A gap lies between a cell's highest filled and lowest empty levels at Γ, so tail and defect states count. The formation energy is from the elements' crystals and O₂ and N₂ molecules, with no correction. The quench is many orders of magnitude faster than any real melt's, and the glass has no hydrogen or pores, so a deposited film may be denser or lighter. This composition may crystallise, unmix or lose nitrogen when it is really melted.", "check_against_measurements": "None of these values has been checked against measurements.", "atoms_in_the_cell": {"La": 4, "N": 18, "O": 29, "Si": 19, "Y": 8}, "shows_crystalline_order": false, "formation_energy_ev_per_atom": -2.501, "r2scan_gap_ev": 2.897, "hse06_gap_ev": 3.785, "relaxation": {"converged": true, "steps": 8, "energy_change_ev": -0.156, "largest_force_left_ev_per_angstrom": 0.021}, "structure_from_the_learned_potential": {"cubic_cell_side_angstrom": 10.125, "positions_angstrom": {"La": [[2.166, 5.865, 9.582], [5.656, 4.286, 8.498], [4.106, 6.79, 2.944], [3.714, 3.051, 2.254]], "N": [[7.389, 8.557, 6.168], [7.03, 0.291, 1.481], [7.888, 7.572, 0.942], [2.206, 1.039, 9.026], [8.255, 1.209, 6.034], [5.122, 0.32, 3.444], [8.711, 2.663, 0.619], [5.233, 8.274, 1.341], [2.79, 8.797, 3.542], [0.511, 3.435, 8.846], [6.032, 6.972, 4.118], [9.556, 1.684, 3.191], [1.061, 5.44, 7.024], [3.309, 6.861, 7.879], [2.507, 5.117, 1.93], [1.317, 2.302, 1.235], [7.877, 3.442, 8.037], [4.709, 9.892, 8.732]], "O": [[9.617, 3.448, 6.104], [5.708, 5.652, 6.531], [2.573, 1.312, 3.87], [4.004, 0.561, 1.08], [3.292, 5.9, 5.323], [1.693, 2.581, 6.512], [6.155, 2.011, 9.882], [8.532, 6.58, 4.754], [9.986, 4.375, 2.557], [6.557, 2.812, 2.306], [3.74, 10.018, 5.825], [6.028, 6.746, 9.211], [9.804, 7.407, 8.974], [5.71, 1.879, 7.444], [0.381, 9.364, 4.246], [0.316, 6.492, 1.122], [7.227, 3.373, 5.13], [4.868, 4.384, 4.08], [1.502, 7.711, 5.901], [3.16, 3.527, 9.68], [4.11, 3.736, 6.655], [9.712, 9.451, 7.185], [7.931, 8.93, 3.418], [7.438, 0.035, 8.407], [2.268, 8.889, 0.078], [9.621, 9.515, 1.184], [1.013, 6.726, 3.587], [8.625, 5.209, 9.83], [5.92, 5.638, 1.495]], "Si": [[8.074, 2.885, 6.452], [6.015, 0.857, 8.651], [0.974, 5.602, 2.392], [5.323, 9.857, 1.851], [3.36, 10.057, 9.767], [4.58, 4.877, 5.622], [6.218, 7.057, 0.694], [7.19, 1.979, 1.043], [0.767, 3.787, 7.116], [8.945, 3.651, 9.322], [7.385, 7.794, 4.595], [3.636, 0.027, 4.217], [1.797, 2.559, 9.734], [9.117, 6.689, 0.154], [9.92, 2.772, 1.959], [1.435, 8.145, 4.306], [8.142, 9.088, 1.764], [2.367, 6.428, 6.579], [8.134, 9.9, 6.898]], "Y": [[9.52, 7.153, 6.647], [1.264, 0.192, 2.303], [7.018, 5.009, 3.588], [0.393, 9.567, 9.235], [5.279, 7.838, 7.443], [0.332, 1.314, 5.183], [3.563, 1.596, 7.109], [7.213, 1.286, 3.946]]}}, "structure_relaxed_by_dft": {"cubic_cell_side_angstrom": 10.125, "positions_angstrom": {"La": [[2.152, 5.854, 9.574], [5.668, 4.321, 8.492], [4.109, 6.79, 2.969], [3.691, 3.086, 2.251]], "N": [[7.383, 8.548, 6.151], [7.019, 0.271, 1.494], [7.859, 7.527, 0.976], [2.2, 1.04, 9.017], [8.29, 1.208, 6.028], [5.125, 0.279, 3.455], [8.714, 2.652, 0.614], [5.203, 8.27, 1.318], [2.785, 8.783, 3.561], [0.504, 3.407, 8.825], [6.116, 6.921, 4.048], [9.554, 1.69, 3.183], [1.113, 5.423, 7.077], [3.269, 6.964, 7.906], [2.493, 5.104, 1.93], [1.307, 2.307, 1.231], [7.898, 3.482, 8.006], [4.694, 9.933, 8.733]], "O": [[9.64, 3.459, 6.079], [5.683, 5.71, 6.567], [2.577, 1.311, 3.848], [4.001, 0.586, 1.095], [3.315, 5.95, 5.351], [1.715, 2.582, 6.506], [6.178, 2.01, 9.884], [8.593, 6.59, 4.791], [9.951, 4.378, 2.543], [6.57, 2.791, 2.306], [3.742, 10.024, 5.824], [6.045, 6.789, 9.176], [9.779, 7.398, 9.009], [5.722, 1.897, 7.439], [0.373, 9.365, 4.25], [0.323, 6.484, 1.123], [7.221, 3.376, 5.141], [4.87, 4.395, 4.106], [1.463, 7.7, 5.904], [3.157, 3.512, 9.658], [4.123, 3.764, 6.679], [9.697, 9.423, 7.217], [7.949, 8.919, 3.415], [7.422, 0.037, 8.375], [2.263, 8.934, 0.138], [9.604, 9.49, 1.175], [1.018, 6.721, 3.575], [8.642, 5.184, 9.857], [5.832, 5.609, 1.392]], "Si": [[8.102, 2.889, 6.425], [6.018, 0.876, 8.646], [0.963, 5.589, 2.388], [5.31, 9.849, 1.854], [3.356, 10.088, 9.781], [4.59, 4.904, 5.644], [6.184, 7.056, 0.673], [7.204, 1.955, 1.047], [0.783, 3.775, 7.102], [8.954, 3.631, 9.31], [7.425, 7.768, 4.586], [3.631, 0.016, 4.215], [1.789, 2.551, 9.724], [9.109, 6.668, 0.189], [9.922, 2.771, 1.95], [1.418, 8.139, 4.305], [8.126, 9.061, 1.768], [2.372, 6.456, 6.603], [8.134, 9.888, 6.878]], "Y": [[9.488, 7.116, 6.688], [1.272, 0.172, 2.297], [7.053, 4.989, 3.536], [0.376, 9.558, 9.253], [5.257, 7.889, 7.452], [0.365, 1.329, 5.161], [3.581, 1.594, 7.118], [7.205, 1.263, 3.949]]}}, "run_times": ["a learned potential's quench at 7 K/ps in LAMMPS, 4 melts to a run, 4 runs (399 atoms): 3,018 to 4,270 s each on 4 vCPUs (AMD EPYC).", "a learned potential's quench of 6 small cells in LAMMPS (78 atoms): 240 s on 4 vCPUs (AMD EPYC).", "r²SCAN relaxation, 6 runs (78 to 81 atoms): 42 to 79 s each on 16 vCPUs (Intel Xeon).", "r²SCAN single point, 6 runs (78 to 81 atoms): 8 to 19 s each on 16 vCPUs (Intel Xeon).", "HSE06 single point, 6 runs (78 to 81 atoms): 20 to 37 s each on 16 vCPUs (Intel Xeon)."]}